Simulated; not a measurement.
{"formula": "CuAl5Se8", "space_group": "P-42m", "property": "lattice thermal conductivity", "of": {"temperature_K": 600}, "method": {"name": "the phonons' Boltzmann equation with three-phonon, four-phonon and isotope scattering, and wave-like tunnelling between branches, on forces from r²SCAN", "program": "The DFT code, phono3py 4.13 and FourPhonon 1.3, with our own scripts for the force constants", "known_error": "In our test of r²SCAN near 300 K on 44 crystals that are bonded in three dimensions, it lay typically 13% above single crystals' measured values and 50% above polycrystals', and one in ten was off by a factor of 2."}, "notes": ["The crystal is taken as perfectly ordered, and any mixing of its elements on one kind of site, as in a solid solution, would usually lower the conductivity, and greatly if their masses differ widely.", "The conductivity is a mean over directions, for the perfect lattice as it is at 0 K, whether or not that survives to this temperature.", "The force constants were fitted to the forces in 100 randomly displaced supercells, with Born charges found by perturbation theory with r²SCAN.", "The strongest bonds set the cubic forces' share, which says little of a loosely held atom.", "The carriers' medians are weighted by the heat that each mode carries, and that of the free path needn't be the product of the other two. These medians follow whichever modes still carry the heat, so more scattering can raise them.", "Branches are counted from the lowest at each wavevector.", "The phonons' mesh has 605 wavevectors, and a listed mode's share of the heat is that of all its equivalent wavevectors together. The modes nearest Γ also stand for the longer waves that the mesh misses, so their shares, and those of the lowest frequencies, depend on the mesh. The four-phonon rates are sampled at random, so the lifetime and share of a mode that is scattered mostly that way can be far off.", "Tunnelling between branches is in the conductivity, and is left out of the shares of the heat and of the medians.", "An element's sites are numbered in the order in which the structure lists them.", "Wavevectors q are in the reciprocal axes of the conventional cell.", "The remaining notes are on the crystal's structure and ground state.", "r²SCAN puts Cu's and Ag's filled d levels too high, so such a compound's gap is typically 0.6 to 1.1 eV too narrow, and can close."], "caution": "The crystal's structure or ground state is in some doubt; see the notes after the results.", "structure": {"cell": {"a": 5.46, "c": 11.188}, "sites": [["Cu", "1a", 0, 0, 0], ["Al", "1b", 0.5, 0.5, 0.5], ["Al", "4m", 0, 0.5, 0.2462], ["Se", "4n", 0.2391, 0.2391, 0.3827], ["Se", "4n", 0.2575, 0.2575, 0.8759]], "relaxed_in": "r²SCAN", "starting_structure": "a guess, made by putting other elements into another crystal's structure, and relaxing or resizing it with learned potentials"}, "values": {"conductivity_W_per_m_K": 2.8, "conductivity_by_axis_W_per_m_K": {"a": 3.3, "b": 3.3, "c": 1.9}, "isotopically_pure_conductivity_W_per_m_K": 2.9, "conductivity_in_100_nm_grains_W_per_m_K": 1.9, "conductivity_by_axis_within_one_100_nm_grain_W_per_m_K": {"a": 2.2, "b": 2.2, "c": 1.1}, "frequency_below_which_heat_is_carried_in_100_nm_grains_cm-1": {"50%": 48, "90%": 111}, "percent_of_heat_by_the_lowest_three_branches_in_100_nm_grains": 62, "lattice_thermal_diffusivity_mm2_per_s": 1.7, "isochoric_heat_capacity_MJ_per_m3_K": 1.69, "heat_carriers": {"median_free_path_nm": 46, "median_speed_km_per_s": 2.2, "median_lifetime_ps": 19, "percent_of_heat_capacity_that_carries_half_the_heat": 0.65}, "frequency_below_which_heat_is_carried_cm-1": {"50%": 36, "90%": 100}, "percent_of_heat_by_frequency_cm-1": {"0 to 20": 16, "20 to 40": 38, "40 to 60": 23, "60 to 80": 6, "80 to 100": 7, "100 to 120": 5, "120 to 140": 1, "over 140": 4}, "percent_of_heat_by_branch": {"1": 32, "2": 24, "3": 19, "4": 3, "5": 2, "6": 2, "7 to 42": 18}, "modes_that_carry_the_most_heat": [{"branch": 3, "at": "q = (1/11, 0, 0)", "equivalent_wavevectors": 4, "frequency_cm-1": 23, "speed_km_per_s": 4.0, "lifetime_ps": 56, "percent_of_heat": 4.9}, {"branch": 1, "at": "q = (1/11, 0, 1/5)", "equivalent_wavevectors": 8, "frequency_cm-1": 17, "speed_km_per_s": 2.0, "lifetime_ps": 92, "percent_of_heat": 3.8}, {"branch": 1, "at": "q = (1/11, 0, 0)", "equivalent_wavevectors": 4, "frequency_cm-1": 15, "speed_km_per_s": 2.8, "lifetime_ps": 80, "percent_of_heat": 3.5}, {"branch": 2, "at": "q = (1/11, 0, 0)", "equivalent_wavevectors": 4, "frequency_cm-1": 18, "speed_km_per_s": 3.1, "lifetime_ps": 62, "percent_of_heat": 3.3}, {"branch": 3, "at": "q = (1/11, 0, 1/5)", "equivalent_wavevectors": 8, "frequency_cm-1": 35, "speed_km_per_s": 3.9, "lifetime_ps": 21, "percent_of_heat": 3.2}, {"branch": 2, "at": "q = (1/11, 0, 1/5)", "equivalent_wavevectors": 8, "frequency_cm-1": 25, "speed_km_per_s": 3.0, "lifetime_ps": 32, "percent_of_heat": 2.9}, {"branch": 2, "at": "q = (1/11, 1/11, 1/5)", "equivalent_wavevectors": 8, "frequency_cm-1": 24, "speed_km_per_s": 2.3, "lifetime_ps": 46, "percent_of_heat": 2.1}, {"branch": 1, "at": "q = (2/11, 1/11, 1/5)", "equivalent_wavevectors": 16, "frequency_cm-1": 30, "speed_km_per_s": 2.3, "lifetime_ps": 27, "percent_of_heat": 2.1}], "heat_capacity_weighted_anharmonic_linewidth_percent_of_frequency": 2.7, "cubic_forces_at_classical_thermal_displacements_percent_of_harmonic": 25, "four_phonon_percent_of_heat_carrying_phonons_scattering": 18, "tunnelling_percent_of_conductivity": 7}, "ground_state": {"method": "r²SCAN", "program": "dft", "energy_above_hull_meV_per_atom": 8, "magnetic_order": "none"}, "notes_on_the_results": {"notes": ["The conductivity would be 22% higher without four-phonon scattering, and unchanged in the relaxation-time approximation.", "Our own correction for the longest sound waves, which phono3py's mesh samples poorly, gives 13% of the conductivity.", "The grains' walls are taken to scatter every phonon. The conductivity in grains includes 0.20 W/(m K) of tunnelling, which was calculated again with the walls' scattering added to the modes' widths. The values by axis within one grain include tunnelling.", "Tunnelling isn't calculated again for the mean values without four-phonon scattering and with one isotope of each element, but is held at 0.20 W/(m K).", "By the fitted force constants, the lowest optical mode at Γ is 61 cm⁻¹, moving the atoms mostly perpendicular to c, with 65% of its kinetic energy on Se (51% on Se2 and 14% on Se1) and 26% on Cu; and the lowest mode of the waves that double the cell, at Z, is 34 cm⁻¹, moving the atoms mostly perpendicular to c, with 76% of its kinetic energy on Se (50% on Se1 and 26% on Se2) and 18% on Al (13% on Al2). Under 40 cm⁻¹ the fit can be off by tens of cm⁻¹, and can hide a weak instability. A mode can be low because its atoms are heavy, so these shares needn't show which atom is held most loosely.", "A separate calculation of its harmonic spectrum, by frozen waves, found no imaginary mode at its own wavevectors.", "The remaining notes are on the crystal's structure and ground state.", "The crystal lies 8 meV per atom above another structure of this formula, one built by analogy with a form of CuIn₅Te₈, in space group C2."]}, "run_times": {"this_property": ["Drawing of randomly displaced supercells: 2 s on 4 vCPUs (AMD EPYC).", "r²SCAN single point, 102 runs: from 7 s (42 atoms, 12 k-points) to 53 s (70 atoms, 2×2×2 k-mesh) on 16 vCPUs, summing to 37 min.", "r²SCAN single point, 2 runs (42 atoms, 6 k-points): 44 to 48 s each on 4 vCPUs (Intel Xeon).", "r²SCAN DFPT permittivity and Born charges with their ground state (14 atoms, 75 k-points, further k-points of its own for the field's response): 17 s on 16 vCPUs (AMD EPYC).", "phono3py and FourPhonon, phonon Boltzmann transport with three-phonon scattering and randomly sampled four-phonon processes, after a fit of force constants to given forces (14 atoms, 605 three-phonon q-points): 3.8 min on 16 vCPUs (Intel Xeon).", "Together these used 11 vCPU-hours."]}}